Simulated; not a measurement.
{"formula": "Cs2Ca2Si3O9", "space_group": "Pc", "property": "orbital make-up of the electronic states", "method": {"name": "r²SCAN, with Löwdin's projections of the states", "program": "our DFT code", "known_error": "In our tests on 61 crystals, our DFT code and VASP agreed within 0.05 eV on a centre and 1 point on a share nine times in ten, but another choice of orbitals often changes a share by 10 to 60% of itself, and typically moves a centre by 0.1 eV, or by 0.3 for an early metal's d and 0.7 for a metal's p."}, "notes": ["Our DFT code projects the states on free atoms' orbitals, made orthogonal by Löwdin's method, and our own script averages over energy, so counts and shares are approximate.", "A shell's centre is the mean energy of the middle 80% of its filled states, over all its element's atoms, and its marks are the means around their 10% and 90% points. Its count includes its share of the bonds, so a formally empty shell has one too.", "What a shell has below the lowest energy that is counted, as in the 2s bands of N, O and F, is left out, so its count can be short.", "Energies are from the valence-band top, and states are counted down to −12 eV, or −17 for Cs 5p. A shell may have gaps between its marks, so its centre is a mean and needn't be a level. Weight in a distant band can pull a mark far out, and the centre too.", "The shares of the highest filled and the lowest empty state are means over any states that are degenerate with them. Those within 0.3 eV can differ, since a flatter band nearby can outweigh that state.", "The empty d shell of Ca is projected on for the shares, and not for the counts.", "The empty d shell of Cs isn't projected on, so the other atoms' shares take in part of that weight.", "The d shell of Ca is wide enough to take in part of the neighbours' states, so its weight in the filled states can be too high.", "These states are calculated without spin–orbit coupling, which would split Cs 5p.", "The remaining notes are on the crystal's structure and ground state.", "The gap in r²SCAN is typically 20 to 30% too narrow, by our tests."], "caution": "Some of these results are doubtful; see the notes after them.", "values": {"filled_shells": {"Cs 5p": {"electrons_per_atom": 5.9, "centre_eV": -6.57, "lower_mark_eV": -6.9, "upper_mark_eV": -5.6}, "Si 3p": {"electrons_per_atom": 0.9, "centre_eV": -3.84, "lower_mark_eV": -7.0, "upper_mark_eV": -1.3}, "O 2p": {"electrons_per_atom": 5.2, "centre_eV": -1.98, "lower_mark_eV": -5.2, "upper_mark_eV": -0.3}}, "shares_within_0.3_eV_of_the_valence_band_top_percent": {"O 2p": 95, "Ca 3d": 2, "the rest": 3}, "shares_within_0.3_eV_of_the_conduction_band_bottom_percent": {"Ca 3d": 4, "O 2p": 2, "Si 3p": 1, "the rest": 93}, "shares_of_the_highest_filled_state_percent": {"O 2p": 96, "Ca 3d": 1, "Si 3p": 1, "the rest": 2}, "shares_of_the_lowest_empty_state_percent": {"Ca 3d": 3, "Si 3p": 1, "O 2p": 1, "the rest": 95}}, "structure": {"cell": {"a": 6.654, "b": 7.52, "c": 12.297, "beta": 119.56}, "sites": [["Cs", "2a", 0, 0.1031, 0], ["Cs", "2a", 0.3901, 0.1591, 0.3739], ["Ca", "2a", 0.4391, 0.3376, 0.689], ["Ca", "2a", 0.9133, 0.4371, 0.4161], ["Si", "2a", 0.4398, 0.3572, 0.9569], ["Si", "2a", 0.6808, 0.0785, 0.1832], ["Si", "2a", 0.9866, 0.2546, 0.7175], ["O", "2a", 0.039, 0.3258, 0.611], ["O", "2a", 0.2422, 0.2266, 0.8459], ["O", "2a", 0.3134, 0.4907, 0.0071], ["O", "2a", 0.4656, 0.0446, 0.6588], ["O", "2a", 0.5737, 0.4498, 0.8925], ["O", "2a", 0.6109, 0.2124, 0.0626], ["O", "2a", 0.7937, 0.1868, 0.3118], ["O", "2a", 0.8251, 0.3704, 0.7525], ["O", "2a", 0.8855, 0.0486, 0.6819]], "relaxed_in": "r²SCAN", "starting_structure": "a guess, made by putting other elements into another crystal's structure, and relaxing or resizing it with learned potentials"}, "ground_state": {"method": "r²SCAN", "program": "our DFT code", "energy_above_hull_meV_per_atom": 0, "magnetic_order": "none"}, "notes_on_the_results": {"notes": ["The highest energy at which Cs 5p holds most of the states is −6.18 eV, with no empty range between that and the next filled states.", "The rest of the states lies in shells that aren't named, such as most elements' outer s, or in no orbital, as between the atoms. At the conduction-band bottom it is so large that the named shells are a poor description. Most metals' empty p shells aren't projected on, so their neighbours' counts and shares take in part of that weight."]}, "run_times": {"this_property": ["Our DFT code, r²SCAN single point with density of states, 2 runs (32 atoms, 48 k-points, 432-point k-mesh for the density of states): 3.5 to 4.8 min each on 16 vCPUs (Intel Xeon).", "Of these, the runs added for the analysis of the shells (methods run: r²SCAN) used 56 vCPU-minutes.", "Of these, the runs added for the analysis of the band edges (methods run: r²SCAN) used 77 vCPU-minutes.", "A calculation may also rest on runs that weren't added for it."]}}